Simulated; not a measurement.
{"formula": "RaPuS3", "space_group": "Pnma", "property": "Bader charges", "method": {"name": "r²SCAN+rVV10, with Bader's analysis of the density", "program": "our DFT code", "known_error": "In our tests on over 100 crystals, our DFT code's and VASP's mean charges of an element differed by 0.01 e in the median, and by about 0.3 e at most, in perchlorates, where our DFT code's match a calculation with all the electrons."}, "notes": ["A Bader charge is not an oxidation state: in a salt it's usually smaller, and in an alloy it also counts how the atoms share the space.", "Our own script averages the atoms' charges, and gives any maximum of the density on a bond between two like atoms of a non-metal or metalloid to those atoms.", "The values leave out spin–orbit coupling.", "The remaining notes are on the crystal's structure and ground state.", "Nearly all the compounds of Ra from which the hull is built are copies of like elements' compounds, so a missing competing phase is likelier than usual.", "A partly filled 5f shell has several states in r²SCAN, and a calculation can end in one that is up to 0.1 eV per atom above the lowest, with another gap and another ranking of the magnetic orders.", "r²SCAN puts the filled 5f levels of plutonium too high and the empty ones too low, so the real gap may be much wider than r²SCAN's.", "r²SCAN+rVV10 can choose the wrong magnetic order, or give one to a crystal that really has none."], "caution": "The crystal's structure or ground state is in some doubt; see the notes after the results.", "values": {"mean_charges_e": {"Ra": 1.57, "Pu": 1.95, "S": -1.17}, "mean_basin_volumes_Å3": {"Ra": 31.3, "Pu": 18.4, "S": 30.6}}, "structure": {"cell": {"a": 7.442, "b": 10.428, "c": 7.288}, "sites": [["Ra", "4c", 0.045, 0.25, 0.4907], ["Pu", "4a", 0, 0, 0], ["S", "4c", 0.4864, 0.25, 0.5674], ["S", "8d", 0.2083, 0.5337, 0.7088]], "relaxed_in": "r²SCAN+rVV10", "starting_structure": "a guess, made by putting other elements into another crystal's structure, with its cell estimated from like compounds, by learned potentials and a fit to DFT's volumes"}, "ground_state": {"method": "r²SCAN+rVV10", "program": "our DFT code", "energy_above_hull_meV_per_atom": 0, "magnetic_order": "ferromagnetic"}, "notes_on_the_results": {"notes": ["The remaining notes are on the crystal's structure and ground state.", "The ground state's moments on plutonium are the spins alone, without the orbital moments that spin–orbit coupling brings. The real moments on plutonium, and their order, may be quite different, or they may vanish."]}, "run_times": {"this_property": ["Our DFT code, r²SCAN+rVV10 single point with Bader charges (20 atoms, 80 k-points, spin-polarised): 3.9 min on 16 vCPUs (Intel Xeon)."]}}